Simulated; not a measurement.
{"formula": "Ac(OH)2Br", "space_group": "P2_1/m", "property": "Bader charges", "method": {"name": "r²SCAN, with Bader's analysis of the density", "program": "our DFT code", "known_error": "In our tests on over 100 crystals, our DFT code's and VASP's mean charges of an element differed by 0.01 e in the median, and by about 0.3 e at most, in perchlorates, where our DFT code's match a calculation with all the electrons."}, "notes": ["A Bader charge is not an oxidation state: in a salt it's usually smaller, and in an alloy it also counts how the atoms share the space.", "Our own script averages the atoms' charges, and gives any maximum of the density on a bond between two like atoms of a non-metal or metalloid to those atoms.", "The values leave out spin–orbit coupling.", "The remaining notes are on the crystal's structure and ground state.", "The gap in r²SCAN is typically 20 to 30% too narrow, by our tests.", "With spin–orbit coupling a gap in r²SCAN is usually too narrow, so it needn't be nearer the real one than the gap without."], "values": {"mean_charges_e": {"Ac": 2.34, "O": -1.35, "H": 0.57, "Br": -0.77}, "mean_basin_volumes_Å3": {"Ac": 21.8, "O": 15.0, "H": 2.8, "Br": 35.4}}, "structure": {"cell": {"a": 6.584, "b": 4.197, "c": 7.353, "beta": 113.93}, "sites": [["Ac", "2e", 0.1876, 0.25, 0.371], ["O", "2e", 0.0731, 0.25, 0.6621], ["O", "2e", 0.604, 0.25, 0.4255], ["H", "2e", 0.1936, 0.25, 0.7928], ["H", "2e", 0.6054, 0.25, 0.2946], ["Br", "2e", 0.7301, 0.25, 0.9427]], "relaxed_in": "r²SCAN", "starting_structure": "a guess, made by putting other elements into another crystal's structure, and relaxing or resizing it with learned potentials"}, "ground_state": {"method": "r²SCAN", "program": "our DFT code", "energy_above_hull_meV_per_atom": 0, "magnetic_order": "none"}, "run_times": {"this_property": ["Our DFT code, r²SCAN single point with Bader charges (12 atoms, 200 k-points): 50 s on 4 vCPUs (Intel Xeon)."]}}